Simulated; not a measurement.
{"property": "local vibrational modes of a defect", "host": "zinc-blende InP", "formula": "InP", "defect": "P on a site of In paired with Sn on a site of In", "symbol": "P_In–Sn_In", "charge": "+1", "space_group_of_the_host": "F-43m", "series": ["Local modes of P on a site of In paired with another defect, in zinc-blende InP", "Local modes of P_In–Sn_In in zinc-blende InP, by charge", "Local modes of P_In–Sn_In(+1) across hosts"], "method": "Every value is calculated by DFT, and not measured, in the plane-wave PAW program VASP 6.6.1, and is in the meta-GGA r²SCAN unless it's under another method's name. The cell has 64 sites, on the lattice of r²SCAN in our DFT code, with a shifted 2×2×2 k-mesh, a cutoff of 500 eV and the PAW files In_d, P_GW and Sn_d. Its charge has a uniform background, and its forces no correction for that. Each run began with a rough one in PBEsol, from neutral atoms, whose mismatch in charge can set off a BRMIX warning there. The form and spin that it starts from were the lowest at this charge in HSE06, in a search of many sites, shapes and spins in our DFT code, on an earlier build, in which this charge is stable for some Fermi levels. That leaves out states whose carrier spreads into the host's bands. Such a search misses a lower form in about 4% of cases. r²SCAN relaxed that start, and moved the light atom (P#1) by ±0.02 Å along three axes. The other force constants began as the perfect supercell's in r²SCAN, with guessed springs for new bonds. Those that a local mode needs were then calculated, by further moves along it, until at least 95% of it lay along calculated moves. That analysis is by our own code. To compare methods, r²SCAN, the screened hybrid HSE06 and the GGAs PBEsol and RPBE were each set to relax the defect in a cell of 64 sites with one k-point, and to move it there along the highest of those modes, up to three (only the highest of a degenerate set), allowing for a small change in their shape. All keep that one lattice. Each method's own would change its values. There is no dispersion term, spin–orbit coupling, temperature or zero-point expansion of the lattice.", "lab_check": "For modes of heavier atoms, r²SCAN passed a check against 45 measured lines in semiconductors, with none in an oxide. It found no mode for one. Its harmonic values of the rest were 2.0% off on average and 9% at worst, and its changes between defects in one host were 8% off, with the right sign in 269 of the 270 that were over 3%. HSE06 was about 2% off, and PBEsol and RPBE 3 to 4% too low. Over both H and heavier atoms, 45 isotope shifts were 4.6% off. Most of the measured lines were read in abstracts, reviews and tables, and no mode in a gap of the host's bands was among them.", "known_error": "No larger cell was tried in this host. In silicon, a cell of this size with this k-mesh mostly gave wavenumbers up to 3% lower than one of 216 sites, and another structure for H beside Pt or Ag. Harder PAW files at 950 eV changed 115 defects' modes by 0.5% on average and 7% at most. Moving every atom changed three defects' by at most 0.2%. A mode near a band's edge can count as local in one cell and not in another, and one can be missed if it's weakly localised, above all in a gap, or if it lies mostly on a displaced neighbour. Under 1,000 cm⁻¹ HSE06's values, which come from its forces, are now and then rough. ", "definitions": "A local mode here lies outside the perfect crystal's phonon bands (over 1% above their top, or in a gap and 2.5% clear of them), and has at least 30% of its kinetic energy on the light atoms and their neighbours. The defect's other atoms may have modes of their own, which are given apart, and only where they were calculated and lie over 2% above the bands. The point group is that of the atoms within about 3 Å of the defect, to 0.05 Å. Modes that it makes degenerate are given as one, at their mean, since the cell's shape and its k-points can split them, and can lower the point group too. Wavenumbers are harmonic unless they're called anharmonic, and are for each element's commonest isotope. Whether a mode shows in infrared absorption or Raman scattering isn't calculated. A light atom's force constants and own wavenumbers are with every other atom held, along its three principal axes, and aren't lines of a spectrum. Its quartiles are those of the wavenumbers among which its kinetic energy along that axis is shared once all atoms move. Inside the host's bands these are rough, since they rest mostly on the perfect crystal's force constants, and are no sharp lines. A small v is a vacancy.", "structure_in_r²SCAN": {"shape": "One Sn lies on a 4-fold site of In, with 4 P at 2.49 to 2.56 Å. One P lies between the sites, with 3 P at 2.26 Å. A 4-fold site of In is empty, 4.13 Å from the Sn and 1.33 Å from the P. Those two atoms are 5.29 Å apart.", "point_group": "Cs", "atoms_Å": {"P#1": "0.000 0.000 0.000", "P#2": "0.637 -0.638 -2.072", "P#3": "0.637 2.073 0.637", "P#4": "-2.074 -0.637 0.636", "Sn#5": "-3.692 0.863 -3.691", "In#6": "-0.823 -2.148 -3.653", "In#7": "2.215 0.735 2.215", "In#8": "-0.823 3.679 2.143", "P#9": "3.630 5.150 0.692", "In#10": "-3.680 0.819 2.140"}, "largest_force_left_eV/Å": 0.007}, "electrons_in_r²SCAN": {"net_spin_μB": 0, "least_gap_within_one_spin_at_the_k_point_eV": 1.43, "energies_of_other_net_spins_above_it_unrelaxed_with_64_sites_and_one_k_point_eV": {"2 μB": 1.42}}, "top_of_the_host's_phonon_bands_in_r²SCAN": "341 cm⁻¹, from the force constants of a perfect cell of 216 sites. Those lack the long-range field of the longest longitudinal optical waves, which may lie higher, or in a gap. Without that field a gap among the optical bands can also close, and a mode in it then isn't listed.", "local_modes": [{"r²SCAN_wavenumber_cm⁻¹": 399, "degeneracy": 1, "lies": "17% above the host's phonon bands", "shares_of_its_kinetic_energy": {"P#1": 0.52, "P#2": 0.26, "P#4": 0.14, "P#3": 0.05}, "moves_for_a_longest_of_1": {"P#1": "-0.56 0.23 0.79", "P#2": "0.13 -0.03 -0.70", "P#3": "0.14 -0.20 -0.18", "P#4": "0.49 -0.08 -0.16"}, "changes_of_bonds_with_those_moves": {"P#1–P#2": 1.64, "P#1–P#3": -0.47, "P#1–P#4": -1.15}, "direction_of_P#1's_move": "16° from a ⟨110⟩ direction", "by_method_with_64_sites_and_one_k_point_cm⁻¹": {"r²SCAN": 402, "HSE06": 418, "PBEsol": 388, "RPBE": 402}, "methods'_range_as_%_of_their_mean": 7.6}, {"r²SCAN_wavenumber_cm⁻¹": 399, "degeneracy": 1, "lies": "17% above the host's phonon bands", "shares_of_its_kinetic_energy": {"P#1": 0.52, "P#3": 0.25, "P#4": 0.15, "P#2": 0.05}, "moves_for_a_longest_of_1": {"P#1": "-0.59 -0.79 -0.19", "P#2": "0.16 0.19 0.17", "P#3": "0.11 0.69 0.02", "P#4": "0.51 0.17 0.06", "P#9": "-0.04 -0.04 0.03"}, "changes_of_bonds_with_those_moves": {"P#1–P#2": -0.39, "P#1–P#3": 1.61, "P#1–P#4": -1.21}, "direction_of_P#1's_move": "14° from a ⟨110⟩ direction", "by_method_with_64_sites_and_one_k_point_cm⁻¹": {"r²SCAN": 397, "HSE06": 414, "PBEsol": 386, "RPBE": 397}, "methods'_range_as_%_of_their_mean": 7.0}, {"r²SCAN_wavenumber_cm⁻¹": 284, "degeneracy": 1, "lies": "in the gap between the host's phonon bands, from 179 to 295 cm⁻¹", "motion": "It's mostly a motion of other atoms, with under a tenth of its kinetic energy on P#1.", "shares_of_its_kinetic_energy": {"P#4": 0.4, "P#2": 0.15, "P#3": 0.03, "P#9": 0.03}, "moves_for_a_longest_of_1": {"P#2": "-0.40 -0.41 0.19", "P#3": "0.04 0.28 0.05", "P#4": "0.09 -0.70 -0.71", "In#6": "0.06 0.02 0.00", "P#9": "0.20 0.15 -0.04", "In#10": "-0.04 0.08 0.06"}, "changes_of_bonds_with_those_moves": {"P#1–P#2": -0.17, "P#1–P#3": 0.31, "P#1–P#4": -0.11}, "by_method_with_64_sites_and_one_k_point_cm⁻¹": {"r²SCAN": 284, "HSE06": 287, "PBEsol": 273, "RPBE": 283}, "methods'_range_as_%_of_their_mean": 4.6}, {"r²SCAN_wavenumber_cm⁻¹": 283, "degeneracy": 1, "lies": "in the gap between the host's phonon bands, from 179 to 295 cm⁻¹", "motion": "It's mostly a motion of other atoms, with under a tenth of its kinetic energy on P#1.", "shares_of_its_kinetic_energy": {"P#3": 0.37, "P#2": 0.1, "P#4": 0.08, "P#9": 0.06}, "moves_for_a_longest_of_1": {"P#1": "0.08 -0.02 -0.04", "P#2": "0.14 0.48 0.17", "P#3": "0.69 0.00 -0.72", "P#4": "-0.23 -0.37 -0.20", "In#6": "-0.03 -0.03 -0.03", "In#8": "-0.10 0.03 0.05", "P#9": "-0.28 -0.28 0.10"}, "changes_of_bonds_with_those_moves": {"P#1–P#2": -0.32, "P#1–P#4": 0.34}}, {"r²SCAN_wavenumber_cm⁻¹": 278, "degeneracy": 1, "lies": "in the gap between the host's phonon bands, from 179 to 295 cm⁻¹", "motion": "It's mostly a motion of other atoms, with under a tenth of its kinetic energy on P#1.", "shares_of_its_kinetic_energy": {"P#2": 0.39, "P#3": 0.23, "P#4": 0.19}, "moves_for_a_longest_of_1": {"P#1": "0.08 -0.01 -0.05", "P#2": "0.53 0.84 -0.12", "P#3": "-0.50 -0.06 0.60", "P#4": "0.02 -0.59 -0.36", "In#6": "-0.06 -0.06 -0.03", "In#8": "0.05 -0.03 -0.05", "P#9": "0.12 0.05 0.04", "In#10": "-0.03 0.06 0.03"}, "changes_of_bonds_with_those_moves": {"P#1–P#4": 0.13}}, {"r²SCAN_wavenumber_cm⁻¹": 270, "degeneracy": 1, "lies": "in the gap between the host's phonon bands, from 179 to 295 cm⁻¹", "motion": "It's mostly a motion of other atoms, with under a tenth of its kinetic energy on P#1.", "shares_of_its_kinetic_energy": {"P#2": 0.53, "P#4": 0.19, "P#3": 0.06, "P#1": 0.03}, "moves_for_a_longest_of_1": {"P#1": "0.04 0.23 0.10", "P#2": "0.81 -0.54 0.20", "P#3": "-0.18 0.25 -0.16", "P#4": "0.04 -0.41 0.42", "In#6": "-0.06 0.00 -0.01", "P#9": "-0.06 -0.10 0.01"}, "changes_of_bonds_with_those_moves": {"P#1–P#2": 0.34, "P#1–P#3": -0.12, "P#1–P#4": 0.28}}, {"r²SCAN_wavenumber_cm⁻¹": 267, "degeneracy": 1, "lies": "in the gap between the host's phonon bands, from 179 to 295 cm⁻¹", "motion": "It's mostly a motion of other atoms, with under a tenth of its kinetic energy on P#1.", "shares_of_its_kinetic_energy": {"P#4": 0.46, "P#2": 0.23, "P#3": 0.07, "P#1": 0.05}, "moves_for_a_longest_of_1": {"P#1": "0.28 0.07 -0.17", "P#2": "-0.57 0.31 -0.27", "P#3": "-0.18 0.15 -0.31", "P#4": "0.41 -0.55 0.72", "In#6": "0.04 0.01 0.03", "In#7": "0.05 -0.04 0.03", "P#9": "-0.02 -0.03 -0.03"}, "changes_of_bonds_with_those_moves": {"P#1–P#2": -0.21, "P#1–P#4": 0.31}}, {"r²SCAN_wavenumber_cm⁻¹": 266, "degeneracy": 1, "lies": "in the gap between the host's phonon bands, from 179 to 295 cm⁻¹", "motion": "It's mostly a motion of other atoms, with under a tenth of its kinetic energy on P#1.", "shares_of_its_kinetic_energy": {"P#3": 0.64, "P#4": 0.13, "In#7": 0.08, "P#2": 0.04, "P#1": 0.03}, "moves_for_a_longest_of_1": {"P#1": "-0.06 -0.13 -0.16", "P#2": "0.03 -0.16 -0.18", "P#3": "0.75 -0.18 0.63", "P#4": "-0.06 -0.31 0.32", "In#7": "-0.12 0.10 -0.10", "P#9": "0.05 0.05 -0.06"}, "changes_of_bonds_with_those_moves": {"P#1–P#3": 0.41, "P#1–P#4": 0.18}}, {"r²SCAN_wavenumber_cm⁻¹": 215, "degeneracy": 1, "lies": "in the gap between the host's phonon bands, from 179 to 295 cm⁻¹", "shares_of_its_kinetic_energy": {"P#1": 0.76, "P#2": 0.03, "P#4": 0.03, "P#3": 0.03, "In#7": 0.02}, "moves_for_a_longest_of_1": {"P#1": "0.58 -0.57 0.59", "P#2": "-0.01 0.00 0.20", "P#3": "0.00 -0.19 0.00", "P#4": "0.20 0.01 0.00", "In#7": "-0.06 -0.01 -0.06"}, "direction_of_P#1's_move": "1° from a ⟨111⟩ direction"}, {"r²SCAN_wavenumber_cm⁻¹": 191, "degeneracy": 1, "lies": "in the gap between the host's phonon bands, from 179 to 295 cm⁻¹", "shares_of_its_kinetic_energy": {"P#1": 0.23, "P#4": 0.2, "In#10": 0.07, "P#3": 0.06, "P#2": 0.06}, "moves_for_a_longest_of_1": {"P#1": "-0.80 -0.43 0.43", "P#2": "-0.29 0.02 0.40", "P#3": "-0.34 -0.40 -0.03", "P#4": "-0.81 -0.36 0.36", "Sn#5": "0.07 -0.03 -0.03", "In#6": "-0.10 0.00 -0.08", "In#7": "0.14 -0.05 0.02", "In#8": "-0.08 0.08 -0.01", "In#10": "0.24 -0.10 -0.14"}, "direction_of_P#1's_move": "18° from a ⟨111⟩ direction"}, {"r²SCAN_wavenumber_cm⁻¹": 190, "degeneracy": 1, "lies": "in the gap between the host's phonon bands, from 179 to 295 cm⁻¹", "shares_of_its_kinetic_energy": {"P#1": 0.23, "P#3": 0.16, "P#2": 0.15, "In#8": 0.07, "In#6": 0.07, "In#7": 0.03}, "moves_for_a_longest_of_1": {"P#1": "-0.06 0.73 0.69", "P#2": "-0.22 0.36 0.69", "P#3": "0.25 0.69 0.42", "P#4": "-0.03 0.14 0.22", "Sn#5": "0.00 0.04 -0.05", "In#6": "-0.08 -0.18 -0.21", "In#7": "-0.10 0.07 -0.14", "In#8": "0.08 -0.21 -0.20", "In#10": "0.04 0.03 -0.12"}, "direction_of_P#1's_move": "4° from a ⟨110⟩ direction"}], "light_atoms_in_r²SCAN": [{"atom": "P#1", "neighbours_Å": {"P#2": 2.26, "P#3": 2.261, "P#4": 2.261}, "principal_axes": [{"axis": "0.64 -0.12 -0.76", "force_constant_eV/Å²": 11.4, "own_wavenumber_cm⁻¹": 316, "quartiles_cm⁻¹": [190, 400, 400]}, {"axis": "-0.51 -0.81 -0.30", "force_constant_eV/Å²": 11.3, "own_wavenumber_cm⁻¹": 316, "quartiles_cm⁻¹": [190, 400, 400]}, {"axis": "0.58 -0.58 0.58", "force_constant_eV/Å²": 5.82, "own_wavenumber_cm⁻¹": 226, "quartiles_cm⁻¹": [210, 210, 210]}]}], "bonds_by_method_with_64_sites_and_one_k_point_Å": {"mean from P#1 to P#2, P#3 and P#4": {"r²SCAN": 2.257, "HSE06": 2.257, "PBEsol": 2.267, "RPBE": 2.262}}, "host_crystal": {"primitive_cell_Å": ["2.9534 -2.9534 0.0000", "-2.9534 0.0000 -2.9533", "2.9534 2.9534 0.0000"], "supercell_matrices": {"64 sites": [[-2, -4, -2], [-2, 0, 2], [-2, 0, -2]]}}, "run_times": ["r²SCAN relaxation, force constants and local modes, in VASP, in the small cell, on a 2×2×2 k-mesh (64 atoms): 8,797 s on 32 vCPUs (AMD EPYC).", "r²SCAN relaxation and displacements, in VASP, in the small cell (64 atoms): 1,405 s on 16 vCPUs (AMD EPYC).", "HSE06 relaxation and displacements, in VASP, in the small cell (64 atoms): 2,512 s on 32 vCPUs (AMD EPYC).", "PBEsol relaxation and displacements, in VASP, in the small cell (64 atoms): 656 s on 16 vCPUs (AMD EPYC).", "RPBE relaxation and displacements, in VASP, in the small cell (64 atoms): 606 s on 16 vCPUs (AMD EPYC).", "r²SCAN single point at another spin, in VASP, in the small cell (64 atoms): 296 s on 16 vCPUs (AMD EPYC)."]}